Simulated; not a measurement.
{"property": "ideal shear strength", "host": "CoAl", "host_structure": "B2", "load": "shear on (1 1 0) along [0 0 1]", "hydrostatic_pressure_GPa": 4, "series": ["The ideal strength of B2 CoAl in shear on (1 1 0) along [0 0 1], by pressure"], "definition": "The crystal's (1 1 0) planes, whose normal is z, are sheared evenly towards [0 0 1], which is x, with its atoms and the other five stresses relaxed. The pressure, which is negative in tension, is applied first and kept. Strains are from that state, and stresses are beyond it. The ideal strength is the first peak of the true stress against the engineering strain, along a path that keeps the cell's periodicity and the symmetry that the load leaves. It is an upper bound for a crystal with no defects, and real ones usually fail far below it.", "method": "r²SCAN, PBEsol and RPBE each relaxed the crystal and followed its own path, in VASP 6.6.1 (a patched build), in a cell of 2 atoms with 6,750 k-points and Methfessel–Paxton smearing of 0.2 eV. All values are from plane waves to 600 eV and the PAW datasets Co_sv_GW and Al. Stresses were corrected for the basis's Pulay stress. An optimiser of ours relaxed whatever the load's symmetry leaves free, until what was left should change the stress by about 1% or 0.02 GPa, though a point, even the peak, can be some 6% high where the crystal is about to give way. The highest point was then nudged, within that symmetry, and relaxed again more tightly. A fall of under 2% or 0.12 GPa isn't counted as a peak. The peak is the highest calculated point, so its strain can be off by half a step, and its stress can be about 2% low. The runs had no spin. r²SCAN's path was tested near its highest stress, and further back if it was unstable there. The test took the phonons by finite displacements (Phonopy), at the 8 wavevectors of a supercell of 16 atoms with 405 k-points, and long waves in every direction from the elastic constants under that stress. It misses instabilities at other wavevectors, and any that has healed by that strain. Wavevectors are in the conventional cell's reciprocal vectors. There is no spin–orbit coupling, zero-point motion or temperature.", "known_errors": "Values of this sort haven't been checked against measurements. In a sample of cases, a finer k-mesh with less smearing moved most peaks by under 1%, but several metals' by up to 7%. Where a curve pauses, the mesh can also decide whether that pause counts as the first peak, and so change the value severalfold. Single points in a second code, our DFT code, on the same structures gave most peak stresses within 2%, and all over 1 GPa within 6%. A metal's first slope is less certain than its peak. ", "doubts": ["Some of these results are doubtful; see the notes after them."], "peak_stress_GPa": {"r2SCAN": 27.9, "PBEsol": 24.5, "RPBE": 22.0}, "agreement": "The methods span 5.9 GPa, or 24% of their mean size.", "strain_at_the_peak_percent": {"r2SCAN": 28.0, "PBEsol": 28.0, "RPBE": 28.0}, "how_the_path_ends": {"r2SCAN, PBEsol and RPBE": "The stress passes through a smooth peak."}, "earlier_instability": "In r²SCAN no tested phonon or long wave is clearly unstable at a strain of 24.5%, where the stress is 98% of its highest.", "unstrained_crystal": {"space_group": "Pm-3m (221)", "conventional_cell_to_which_the_indices_refer": {"r2SCAN": {"a_ang": 2.802}, "PBEsol": {"a_ang": 2.805}, "RPBE": {"a_ang": 2.852}}, "structure_r2SCAN": {"cell_ang": [[0.0, 1.981, 1.981], [0.0, -1.981, 1.981], [2.802, 0.0, 0.0]], "atoms_ang": ["Co 0.000 0.000 0.000", "Al 1.401 0.000 1.981"]}}, "path_r2SCAN": {"columns": ["strain_percent", "stress_GPa", "enthalpy_meV_per_atom", "volume_change_percent", "strain_along_z_percent", "the_Co–Al_bond_that_stretches_most_ang"], "rows": ["0.0 | 0.0 | 0.0 | 0.0 | 0.0 | 2.426", "1.4 | 2.44 | 1.1 | 0.0 | 0.0 | 2.443", "3.5 | 6.05 | 7.2 | 0.1 | 0.2 | 2.469", "7.0 | 11.8 | 28.7 | 0.4 | 0.6 | 2.518", "10.5 | 16.7 | 63.1 | 0.8 | 1.4 | 2.571", "14.0 | 20.9 | 108.4 | 1.4 | 2.4 | 2.627", "17.5 | 24.0 | 162.5 | 2.2 | 3.5 | 2.688", "21.0 | 26.0 | 222.8 | 3.0 | 4.8 | 2.75", "24.5 | 27.4 | 287.0 | 3.9 | 6.1 | 2.812", "28.0 | 27.9 | 353.4 | 4.8 | 7.5 | 2.876", "31.5 | 27.5 | 419.9 | 5.9 | 8.8 | 2.94", "35.0 | 26.6 | 485.4 | 6.8 | 10.2 | 3.003"]}, "tests_of_stability_r2SCAN": {"columns": ["strain_percent", "lowest_phonon", "stiffness_of_the_softest_long_wave_GPa"], "rows": ["24.5 | 1.74 THz at q = (0.5, 0.5, 0) | 8.1"]}, "path_PBEsol_strain_percent_and_stress_GPa": "0.0 0.0; 1.4 2.26; 3.5 5.6; 7.0 10.8; 10.5 15.4; 14.0 19.0; 17.5 21.7; 21.0 23.5; 24.5 24.4; 28.0 24.5; 31.5 24.0; 35.0 23.0", "path_RPBE_strain_percent_and_stress_GPa": "0.0 0.0; 1.4 2.03; 3.5 5.03; 7.0 9.7; 10.5 13.8; 14.0 17.1; 17.5 19.5; 21.0 21.0; 24.5 21.8; 28.0 22.0; 31.5 21.5; 35.0 20.6", "at_the_highest_stress_r2SCAN": {"space_group": "C2/m (12)", "stresses_xx_yy_zz_yz_xz_xy_GPa_tension_positive": [-0.01, -0.01, -0.01, 0.0, 27.9, 0.0], "bonds_in_the_cell_with_their_lengths_unstrained_and_here_ang": ["2 Co–Al: 2.43 to 2.88", "2 Co–Co: 2.80 to 2.95", "2 Al–Al: 2.80 to 2.95", "4 Co–Al: 2.43 to 2.40", "1 Co–Co: 2.80 to 2.76", "1 Al–Al: 2.80 to 2.76", "2 Co–Al: 2.43 to 2.28"], "structure": {"cell_ang": [[0.555, 1.964, 2.129], [0.555, -1.964, 2.129], [2.757, 0.0, 0.0]], "atoms_ang": ["Co 0.000 0.000 0.000", "Al 1.933 0.000 2.129"]}}, "notes_on_the_results": {"doubts": ["At the highest stress, r²SCAN has a state with moments of up to 0.46 μB that is 12.7 meV an atom lower. On the same structure its stress is about 25.8 GPa, against 27.9 without spin.", "That order isn't included."]}, "run_times": ["r²SCAN relaxation of the crystal, in VASP, 2 runs (2 atoms): 56 to 185 s each on 16 vCPUs (AMD EPYC, Intel Xeon).", "r²SCAN relaxations along the path, in VASP (2 atoms): 1,268 s on 16 vCPUs (AMD EPYC).", "r²SCAN single point at the peak, and a trial of moments, in VASP (2 atoms): 430 s on 16 vCPUs (AMD EPYC).", "r²SCAN phonons and stiffness of the unstrained crystal, in VASP (32 atoms): 1,684 s on 32 vCPUs (AMD EPYC).", "r²SCAN phonons and stiffness of the strained crystal, in VASP (16 atoms): 3,970 s on 32 vCPUs (Intel Xeon).", "PBEsol relaxation of the crystal, in VASP (2 atoms): 29 s on 16 vCPUs (AMD EPYC).", "PBEsol relaxations along the path, in VASP (2 atoms): 700 s on 16 vCPUs (AMD EPYC).", "RPBE relaxation of the crystal, in VASP (2 atoms): 25 s on 16 vCPUs (AMD EPYC).", "RPBE relaxations along the path, in VASP (2 atoms): 849 s on 16 vCPUs (AMD EPYC)."]}